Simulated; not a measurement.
{"formula": "SrPdF6", "space_group": "R-3", "property": "effective masses", "method": {"name": "r²SCAN without spin–orbit coupling or phonons, as the bare bands' conductivity masses, averaged over each edge's carriers at 300 K", "program": "The DFT code and BoltzTraP2 26.3.1"}, "notes": ["A carrier's mass is the harmonic mean over directions.", "The distance to the next band is the least at one k-point, among the states within 0.1 eV of the edge.", "Coordinates of k are in the reciprocal axes of the conventional cell.", "The remaining notes are on the crystal's structure and ground state.", "In our tests on compounds of Rh, Ir, Pd, Pt or Au with oxygen or a halogen, the gap in r²SCAN was typically 30 to 50% narrower than HSE06's, which may itself be too wide."], "caution": "Some of these results are doubtful; see the notes after them.", "values": {"electron_mass_mₑ": 4.0, "electron_masses_by_direction_mₑ": {"in the ab plane": 5.9, "along c": 2.4}, "electron_density_of_states_mass_mₑ": 20, "effective_density_of_conduction_states_at_300_K_per_cm3": 2.2e+21, "conduction_bottom_at": "Γ", "distance_to_the_next_conduction_band_eV": 0.0, "hole_mass_mₑ": 6.4, "hole_masses_by_direction_mₑ": {"in the ab plane": 5.2, "along c": 12}, "hole_density_of_states_mass_mₑ": 16, "effective_density_of_valence_states_at_300_K_per_cm3": 1.6e+21, "valence_top_at": "zone-boundary point k = (0.5, 0.5, 0)", "distance_to_the_next_valence_band_eV": 0.13}, "structure": {"cell": {"a": 7.133, "c": 6.892}, "sites": [["Sr", "3a", 0, 0, 0], ["Pd", "3b", 0, 0, 0.5], ["F", "18f", 0.068, 0.2345, 0.6745]], "relaxed_in": "r²SCAN", "starting_structure": "a guess, made by putting other elements into another crystal's structure, and relaxing or resizing it with learned potentials"}, "ground_state": {"method": "r²SCAN", "program": "dft", "energy_above_hull_meV_per_atom": 0, "magnetic_order": "none"}, "notes_on_the_results": {"notes": ["Two bands meet at the conduction bottom.", "The gap of these bands, 2.59 eV, is well under HSE06's with spin–orbit coupling, 4.32, so their edges may be other states than the real ones, or have other shapes."], "on_the_method": {"known_error": "We have no test on bands as narrow as its electrons' and holes', whose masses depend strongly on the functional, and whose real carriers often hop as small polarons."}}, "run_times": {"this_property": ["r²SCAN single point with band energies, 3 runs (8 atoms, 100 k-points): from 5 s (bands at 2 k-points) to 19 s (bands at 270 k-points) on 4 vCPUs (AMD EPYC), summing to 34 s.", "r²SCAN single point with band energies, 3 runs (8 atoms, 100 k-points): from 9 s (bands at 300 k-points) to 10 s (bands at 320 k-points) on 16 vCPUs (AMD EPYC), summing to 29 s.", "BoltzTraP2, band interpolation and Boltzmann transport (8 atoms, 5 bands, 626 irreducible k-points): 12 s on 4 vCPUs (AMD EPYC).", "Together these used 11 vCPU-minutes."]}}